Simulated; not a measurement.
{"formula": "Nb2MoSn", "space_group": "P4_2/mmc", "property": "orbital make-up of the electronic states", "method": {"name": "r²SCAN, with Löwdin's projections of the states", "program": "our DFT code", "known_error": "In our tests on 61 crystals, our DFT code and VASP agreed within 0.05 eV on a centre and 1 point on a share nine times in ten, but another choice of orbitals often changes a share by 10 to 60% of itself, and typically moves a centre by 0.1 eV, or by 0.3 for an early metal's d and 0.7 for a metal's p."}, "notes": ["Our DFT code projects the states on free atoms' orbitals, made orthogonal by Löwdin's method, and our own script averages over energy, so counts and shares are approximate.", "A shell's centre is the mean energy of the middle 80% of its filled states, over all its element's atoms, and its marks are the means around their 10% and 90% points. Its count includes its share of the bonds, so a formally empty shell has one too.", "Energies are from the Fermi level, and states are counted down to −17 eV. A shell may have gaps between its marks, so its centre is a mean and needn't be a level. Weight in a distant band can pull a mark far out, and the centre too.", "Densities of states are of both spins, and are converged to about 5%, except beside narrow peaks and in dips. Those at the Fermi level are averaged over about 0.1 eV, so beside a steep edge they take in its tail.", "The rest of the states lies in shells that aren't named, such as most elements' outer s, or in no orbital, as between the atoms. Most metals' empty p shells aren't projected on, so their neighbours' counts and shares take in part of that weight.", "These states are calculated without spin–orbit coupling, which would split Sn 5p."], "structure": {"cell": {"a": 5.218, "c": 5.24}, "sites": [["Nb", "4j", 0.2504, 0, 0], ["Mo", "2f", 0.5, 0.5, 0.25], ["Sn", "2c", 0, 0.5, 0]], "relaxed_in": "r²SCAN", "starting_structure": "a guess, made by putting other elements into another crystal's structure, and relaxing or resizing it with learned potentials"}, "values": {"filled_shells": {"Nb 4d": {"electrons_per_atom": 4.3, "centre_eV": -1.91, "lower_mark_eV": -4.4, "upper_mark_eV": -0.4}, "Mo 4d": {"electrons_per_atom": 5.3, "centre_eV": -1.96, "lower_mark_eV": -4.0, "upper_mark_eV": -0.4}, "Sn 5s": {"electrons_per_atom": 1.2, "centre_eV": -8.43, "lower_mark_eV": -9.1, "upper_mark_eV": -5.6}, "Sn 5p": {"electrons_per_atom": 2.8, "centre_eV": -3.31, "lower_mark_eV": -4.9, "upper_mark_eV": -1.0}}, "states_at_the_fermi_level_per_eV_per_atom": 0.46, "mean_states_per_eV_per_atom_in_ranges_from_the_fermi_level": {"−1.5 to 0 eV": 1.03, "−0.3 to 0 eV": 0.84, "0 to 0.3 eV": 0.29, "0 to 1.5 eV": 0.46}, "shares_at_the_fermi_level_percent": {"Nb 4d": 67, "Mo 4d": 20, "Sn 5p": 5, "Sn 5s": 1, "the rest": 7}, "states_at_the_fermi_level_per_eV_per_atom_of_its_element": {"Nb 4d": 0.62, "Mo 4d": 0.37, "Sn 5s": 0.014, "Sn 5p": 0.09}}, "ground_state": {"method": "r²SCAN", "program": "our DFT code", "energy_above_hull_meV_per_atom": 0, "magnetic_order": "none"}, "notes_on_the_results": {"notes": ["Within 1.5 eV of the Fermi level the density of states, per eV and atom and averaged over about 0.1 eV, is highest (1.62) at −0.70 eV. It stays above half of that from −1.08 to −0.12 eV. Within 1.5 eV of the Fermi level it is lowest (0.29) at +0.20 eV."]}, "run_times": {"this_property": ["Our DFT code, r²SCAN single point with density of states (8 atoms, 7×7×7 k-mesh, 13×13×13 k-mesh for the density of states): 13 s on 16 vCPUs (AMD EPYC)."]}}